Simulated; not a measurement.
{"material": "P-4m2 InGaSb₂(100) [zincblende (110)] on P2₁3 RuSi(100)", "family": "junctions of semiconductors and insulators", "design": {"substrate": "RuSi", "film": "InGaSb2", "fit": 1}, "method": "One abrupt interface between two stoichiometric slabs in vacuum, at 0 K, with the film strained to the substrate. Indices are on the axes of each space group's standard setting. Each crystal was relaxed beforehand in r²SCAN+rVV10 in VASP. The learned potential PET-MAD ranked its faces and endings, and with D3 chose the arrangement, and but for magnetic metals and some other magnets set the film's thinning and inner displacements and each slab's far face, which DFT holds as they are. r²SCAN+rVV10 in our DFT code (PAW, 480 eV, dipole correction) relaxed up to 6 Å on each side of the interface, and the same atoms of each slab alone, for up to three pairs of endings. The values are those of the pair with the highest work of separation less the cost of its two cuts, which is the potential's less what the bare slabs gain in DFT. Band edges are those of the unstrained bulk crystals in HSE06, plus any spin–orbit shift from r²SCAN in VASP, lined up by the atoms' potentials in each slab's middle, and followed to the interface along any field there.", "check_against_measurements": {"summary": "The valence offsets were compared with published measurements on 103 pairs, whatever face was measured, and the conduction offsets on 40, many of them derived from measured gaps. They were 0.91 and 0.93 eV off (root mean square). Half of the valence offsets were within 0.38 eV, but 19 missed by over 1 eV, and the worst by 3.9 eV. Sorted afterwards, those with a face that is said to be made neutral by a partly filled plane, or with a warning of a field, did no better than predicting no change, and those with a gap of over 6 eV were about 1.2 eV off. The work and the dipole are unchecked. About a fifth of the library was added after this comparison: most of its magnets, ordered alloys and semimetals, every crystal of over 24 atoms, and those with Pr, Nd or a noble gas.", "properties": {"valence offset": {"bar": "missed, with a mean error in a change of 0.92 eV, against a bar of 0.35 and 1.76 for predicting no change", "least_change_taken_as_resolved": "0.95 eV"}, "conduction offset": {"bar": "missed, with a mean error in a change of 0.70 eV, against a bar of 0.35 and 1.42 for predicting no change", "least_change_taken_as_resolved": "0.95 eV"}}}, "warnings": ["Under this face, InGaSb₂'s ordered cell has planes with unlike shares of In and Ga, where a random alloy's are alike. So its bare levels and the values belong to this ordering and ending, and needn't be the alloy's.", "InGaSb₂ is a small ordered cell, which stands for a crystal whose mixed atoms are usually disordered. Its gap and band edges may differ from a random one's by a few tenths of an eV.", "Nothing tests how far the two crystals would react in time, or whether this interface could be grown. Other faces, endings or oxygen contents can give very different values."], "caution": "Some of these results are doubtful; see the notes after them.", "substrate": {"formula": "RuSi", "space_group": "P2_13", "lattice_lengths_A": [4.701, 4.701, 4.701], "face": "(100)", "cells_in_the_ending": 1, "outer_planes_before_relaxing": "RuSi, RuSi at 1.1 Å, RuSi at 2.4 Å", "on_the_relaxed_bare_face": "each element's outermost atom lies at a depth of 0.0 Å for Ru and 0.1 Å for Si", "hse06_gap_eV": 0.7, "r2scan_rvv10_gap_without_spin_orbit_coupling_eV": 0.3, "spin_orbit_coupling_included": true, "bare_ionisation_energy_eV": 4.96, "bare_electron_affinity_eV": 4.27}, "film": {"formula": "InGaSb2", "space_group": "P-4m2", "lattice_lengths_A": [4.445, 4.445, 6.388], "face": "(100)", "cells_in_the_ending": 1, "outer_planes_before_relaxing": "GaSb, InSb at 2.2 Å", "on_the_relaxed_bare_face": "each element's outermost atom lies at a depth of 0.0 Å for Sb, 0.9 Å for Ga and 2.3 Å for In", "note": "The lattice lengths are the unstrained crystal's, and the bare levels the strained film's.", "hse06_gap_eV": 0.11, "r2scan_rvv10_gap_without_spin_orbit_coupling_eV": 0.06, "spin_orbit_coupling_included": true, "bare_ionisation_energy_eV": 4.65, "bare_electron_affinity_eV": 4.54}, "fit": "3 cells of InGaSb₂(100) on 4 of RuSi(100), with [001] along [011], in 88.4 Å² and 220 atoms; the film is strained by +4.1% and −0.3% in the plane and −1.5% along its normal", "values": {"valence_offset_eV": -0.09, "conduction_offset_eV": -0.67, "work_of_separation_J_per_m2": 1.72, "shortest_distance_across_A": 2.4, "interface_dipole_eV": -0.4, "alignment": "between types I and II, as the two valence edges are nearly level"}, "standard_errors": {"work_of_separation_J_per_m2": 0.01, "valence_offset_eV": 0.2, "conduction_offset_eV": 0.2, "interface_dipole_eV": 0.21, "shortest_distance_across_A": 0.08}, "definitions": {"valence_offset_eV": "The film's valence edge less the substrate's.", "conduction_offset_eV": "The film's conduction edge less the substrate's.", "work_of_separation_J_per_m2": "The energy to part the interface into two relaxed slabs, with the film still strained.", "shortest_distance_across_A": "The shortest distance between an atom of the substrate and one of the film.", "interface_dipole_eV": "How far joining raises the film's levels against the substrate's, from where a common vacuum level puts them.", "standard_errors": "Rough allowances for tied endings, a field in a slab, charge in r²SCAN's bands or a semimetal's gap on the k-mesh. They aren't statistical, and leave out the method's own error."}, "search": ["the learned potential PET-MAD, with D3's dispersion, relaxed 32 placings of 2 pairs of endings, and has a work of separation of 1.83 J/m² for this one", "RuSi ends, before relaxing and in one cell of its face, in RuSi, RuSi at 1.1 Å, RuSi at 2.4 Å", "InGaSb₂ ends, before relaxing and in one cell of its face, in GaSb, InSb at 2.2 Å", "InGaSb₂'s indices are on its ordered cell's axes, and its (100) is the (110) face of its parent zincblende"], "other_endings": ["in the same DFT with InGaSb₂ ending in InSb, GaSb at 2.2 Å, which ranks 0.02 J/m² behind: valence offset −0.06 eV, conduction offset −0.64 eV, dipole −0.50 eV and work of separation 1.70 J/m², with a bare ionisation energy of 4.52 eV for InGaSb₂ and Sb–Si nearest across (its joined cell's furthest atom, of In, moved 1.36 Å; less sure, for charge in r²SCAN's own bands, states deep in a bare slab's gap, a rearranged joined cell and the start of a reaction or of mixing)", "another pair of endings ties with the first, in this ranking or in the potential's alone, so its values could have come first"], "bonding": "shortest distance across 2.40 Å (Ga–Ru, the film's atom first); contacts within 1.17 times their covalent radii and 0.7 Å of both atoms' shortest: Ga–Ru 5.7 per nm² at 2.40–2.99 Å, Ga–Si 2.3 per nm² at 2.53–2.68 Å, Sb–Si 4.5 per nm² at 2.55–2.78 Å, Sb–Ru 7.9 per nm² at 2.67–2.93 Å", "structure": {"cell_A": [[4.701, 4.701, 0.0], [-9.402, 9.402, 0.0], [0.0, 0.0, 57.6]], "symbols": "Ru Si Si Ru Ru Si Si Ru Ru Si Si Ru Ru Si Si Ru Ru Si Si Ru Ru Si Si Ru Ru Si Si Ru Ru Si Si Ru Ru Si Si Ru Ru Si Si Ru Ru Si Si Ru Ru Si Si Ru Ru Si Si Ru Ru Si Si Ru Ru Si Si Ru Ru Si Si Ru Ru Si Si Ru Ru Si Si Ru Ru Si Si Ru Ru Si Si Ru Ru Si Si Ru Ru Si Si Ru Ru Si Si Ru Ru Si Si Ru Ru Si Si Ru Ru Si Si Ru Ru Si Si Ru Ru Si Si Ru Ru Si Si Ru Ru Si Si Ru Ru Si Si Ru Ru Si Si Ru Ru Si Si Ru Ru Si Si Ru Ru Si Si Ru Ru Si Si Ru Ru Si Si Ru Ru Si Si Ru Ru Si Si Ru Ru Si Si Ru In Sb Ga Sb In Sb Ga Sb In Sb Ga Sb In Sb Ga Sb In Sb Ga Sb In Sb Ga Sb In Sb Ga Sb In Sb Ga Sb In Sb Ga Sb In Sb Ga Sb In Sb Ga Sb In Sb Ga Sb In Sb Ga Sb In Sb Ga Sb In Sb Ga Sb", "substrate_atoms": 160, "positions_from_the_learned_potential_A": [[-4.21, 6.71, 6.96], [-1.82, 7.5, 6.99], [-4.28, 9.04, 7.69], [-1.85, 5.18, 7.84], [-2.86, 7.62, 9.18], [-0.42, 6.64, 9.18], [-2.75, 5.13, 10.06], [-0.55, 8.85, 10.2], [-4.15, 6.49, 11.42], [-1.93, 7.47, 11.57], [-4.29, 8.99, 12.39], [-1.79, 5.27, 12.54], [-2.92, 7.62, 13.76], [-0.41, 6.64, 13.91], [-2.76, 5.11, 14.74], [-0.56, 8.84, 14.89], [-4.14, 6.49, 16.11], [-1.94, 7.46, 16.26], [-4.29, 8.99, 17.09], [-1.79, 5.27, 17.24], [-2.92, 7.62, 18.46], [-0.41, 6.64, 18.61], [-2.76, 5.11, 19.44], [-0.56, 8.84, 19.59], [-4.14, 6.49, 20.81], [-1.94, 7.46, 20.96], [-4.29, 8.99, 21.79], [-1.79, 5.27, 21.94], [-2.92, 7.62, 23.16], [-0.41, 6.64, 23.31], [-2.77, 5.11, 24.14], [-0.55, 8.83, 24.28], [-4.16, 6.49, 25.5], [-1.96, 7.47, 25.63], [-4.32, 8.97, 26.52], [-1.88, 5.25, 26.54], [-2.95, 7.48, 27.88], [-0.45, 6.64, 28.0], [-2.98, 5.13, 28.75], [-0.65, 8.97, 28.84], [-4.21, 11.41, 6.96], [-6.52, 7.5, 6.99], [-8.98, 9.04, 7.69], [-1.85, 9.88, 7.84], [-7.56, 7.62, 9.18], [-5.13, 6.64, 9.18], [-2.75, 9.84, 10.06], [-5.25, 8.85, 10.2], [-4.15, 11.19, 11.42], [-6.64, 7.47, 11.57], [-4.29, 13.69, 12.39], [-1.79, 9.97, 12.54], [-7.62, 7.62, 13.76], [-5.11, 6.64, 13.91], [-2.76, 9.82, 14.74], [-5.27, 8.84, 14.89], [-4.14, 11.19, 16.11], [-6.64, 7.46, 16.26], [-4.29, 13.69, 17.09], [-1.79, 9.97, 17.24], [-7.62, 7.62, 18.46], [-5.11, 6.64, 18.61], [-2.76, 9.82, 19.44], [-5.27, 8.84, 19.59], [-4.14, 11.19, 20.81], [-6.64, 7.46, 20.96], [-4.29, 13.69, 21.79], [-1.79, 9.97, 21.94], [-7.62, 7.62, 23.16], [-5.11, 6.64, 23.31], [-2.77, 9.81, 24.13], [-5.24, 8.85, 24.27], [-4.16, 11.22, 25.5], [-6.63, 7.48, 25.59], [-8.97, 8.98, 26.46], [-1.85, 9.97, 26.49], [-7.52, 7.57, 27.86], [-5.17, 6.61, 28.08], [-2.93, 10.03, 28.59], [-5.13, 9.15, 28.9], [0.49, 2.01, 6.96], [-6.52, 12.2, 6.99], [0.42, 4.34, 7.69], [-6.55, 9.88, 7.84], [1.84, 2.91, 9.18], [-5.13, 11.34, 9.18], [-7.45, 9.84, 10.06], [-5.25, 13.55, 10.2], [0.55, 1.79, 11.42], [-6.64, 12.17, 11.57], [0.41, 4.29, 12.39], [-6.49, 9.97, 12.54], [1.79, 2.92, 13.76], [-5.11, 11.34, 13.91], [-7.46, 9.82, 14.74], [4.14, 4.14, 14.89], [0.56, 1.79, 16.11], [2.76, 2.76, 16.26], [0.41, 4.29, 17.09], [-6.49, 9.97, 17.24], [1.79, 2.92, 18.46], [-5.11, 11.34, 18.61], [-7.46, 9.82, 19.44], [4.14, 4.14, 19.59], [0.56, 1.79, 20.81], [2.76, 2.76, 20.96], [0.41, 4.29, 21.79], [-6.49, 9.97, 21.94], [1.79, 2.92, 23.16], [-5.11, 11.34, 23.31], [-7.47, 9.83, 24.13], [4.14, 4.15, 24.27], [0.56, 1.81, 25.51], [2.73, 2.82, 25.66], [0.36, 4.25, 26.54], [-6.54, 9.97, 26.53], [1.8, 2.82, 27.91], [-5.05, 11.34, 27.83], [-7.71, 9.92, 28.62], [-5.22, 13.57, 28.97], [0.49, 6.71, 6.96], [-1.82, 2.8, 6.99], [-4.28, 4.34, 7.69], [2.85, 5.18, 7.84], [-2.86, 2.91, 9.18], [-0.42, 1.94, 9.18], [1.95, 5.13, 10.06], [-0.55, 4.15, 10.2], [0.55, 6.49, 11.42], [-1.93, 2.77, 11.57], [-4.29, 4.29, 12.39], [2.92, 5.27, 12.54], [1.79, 7.62, 13.76], [-0.41, 1.94, 13.91], [1.94, 5.11, 14.74], [-0.56, 4.14, 14.89], [0.56, 6.49, 16.11], [-1.94, 2.76, 16.26], [-4.29, 4.29, 17.09], [2.92, 5.27, 17.24], [1.79, 7.62, 18.46], [-0.41, 1.94, 18.61], [1.94, 5.11, 19.44], [-0.56, 4.14, 19.59], [0.56, 6.49, 20.81], [-1.94, 2.76, 20.96], [-4.29, 4.29, 21.79], [2.92, 5.27, 21.94], [1.79, 7.62, 23.16], [-0.41, 1.94, 23.31], [1.93, 5.12, 24.14], [-0.56, 4.13, 24.29], [0.55, 6.47, 25.53], [-1.95, 2.77, 25.67], [0.39, 8.96, 26.53], [2.94, 5.26, 26.59], [1.82, 7.51, 27.9], [-0.48, 1.95, 28.19], [1.75, 5.15, 28.62], [-0.57, 4.36, 28.86], [-1.28, 4.06, 49.88], [-3.9, 4.57, 50.64], [-0.14, 8.32, 48.32], [0.34, 5.67, 48.27], [-0.97, 4.38, 46.08], [-3.78, 4.7, 46.08], [-0.18, 8.3, 43.89], [0.3, 5.64, 43.89], [-0.97, 4.38, 41.7], [-3.78, 4.7, 41.7], [-0.18, 8.3, 39.51], [0.3, 5.64, 39.51], [-0.97, 4.38, 37.32], [-3.78, 4.7, 37.32], [-0.21, 8.3, 35.19], [0.35, 5.69, 35.23], [-0.98, 4.31, 33.21], [-3.74, 4.63, 33.05], [0.34, 8.07, 30.8], [0.43, 5.41, 31.07], [-4.41, 7.2, 49.88], [-7.03, 7.71, 50.64], [-3.28, 11.46, 48.32], [-2.8, 8.81, 48.27], [-4.1, 7.51, 46.08], [-6.91, 7.83, 46.08], [-3.31, 11.43, 43.89], [-2.83, 8.78, 43.89], [-4.1, 7.51, 41.7], [-6.91, 7.83, 41.7], [-3.31, 11.43, 39.51], [-2.83, 8.78, 39.51], [-4.1, 7.51, 37.32], [-6.91, 7.83, 37.32], [-3.29, 11.45, 35.07], [-2.86, 8.77, 35.06], [-4.09, 7.42, 32.88], [-6.91, 7.84, 32.78], [-7.92, 7.97, 30.3], [-2.85, 8.25, 30.42], [-7.54, 10.33, 49.88], [-0.77, 1.44, 50.64], [2.99, 5.19, 48.32], [-5.93, 11.94, 48.27], [-7.23, 10.65, 46.08], [-0.65, 1.57, 46.08], [2.95, 5.17, 43.89], [-5.97, 11.91, 43.89], [-7.23, 10.65, 41.7], [-0.65, 1.57, 41.7], [2.95, 5.17, 39.51], [-5.97, 11.91, 39.51], [-7.23, 10.65, 37.32], [-0.65, 1.57, 37.32], [2.95, 5.11, 35.22], [-5.93, 11.9, 35.12], [-7.21, 10.66, 32.95], [-0.58, 1.56, 33.14], [3.22, 5.35, 30.86], [-6.19, 11.36, 30.34]], "relaxed_positions_A": [[-4.21, 6.71, 6.96], [-1.82, 7.5, 6.99], [-4.28, 9.04, 7.69], [-1.85, 5.18, 7.84], [-2.86, 7.62, 9.18], [-0.42, 6.64, 9.18], [-2.75, 5.13, 10.06], [-0.55, 8.85, 10.2], [-4.15, 6.49, 11.42], [-1.93, 7.47, 11.57], [-4.29, 8.99, 12.39], [-1.79, 5.27, 12.54], [-2.92, 7.62, 13.76], [-0.41, 6.64, 13.91], [-2.76, 5.11, 14.74], [-0.56, 8.84, 14.89], [-4.14, 6.49, 16.11], [-1.94, 7.46, 16.26], [-4.29, 8.99, 17.09], [-1.79, 5.27, 17.24], [-2.92, 7.62, 18.46], [-0.41, 6.64, 18.61], [-2.76, 5.11, 19.44], [-0.56, 8.84, 19.59], [-4.14, 6.49, 20.81], [-1.94, 7.46, 20.96], [-4.29, 8.99, 21.79], [-1.79, 5.27, 21.94], [-2.92, 7.62, 23.16], [-0.41, 6.64, 23.31], [-2.77, 5.11, 24.15], [-0.55, 8.82, 24.28], [-4.18, 6.49, 25.49], [-1.97, 7.48, 25.66], [-4.32, 8.97, 26.5], [-1.88, 5.28, 26.55], [-3.02, 7.52, 27.88], [-0.48, 6.62, 28.04], [-2.96, 5.12, 28.79], [-0.7, 8.91, 28.9], [-4.21, 11.41, 6.96], [-6.52, 7.5, 6.99], [-8.98, 9.04, 7.69], [-1.85, 9.88, 7.84], [-7.56, 7.62, 9.18], [-5.13, 6.64, 9.18], [-2.75, 9.84, 10.06], [-5.25, 8.85, 10.2], [-4.15, 11.19, 11.42], [-6.64, 7.47, 11.57], [-4.29, 13.69, 12.39], [-1.79, 9.97, 12.54], [-7.62, 7.62, 13.76], [-5.11, 6.64, 13.91], [-2.76, 9.82, 14.74], [-5.27, 8.84, 14.89], [-4.14, 11.19, 16.11], [-6.64, 7.46, 16.26], [-4.29, 13.69, 17.09], [-1.79, 9.97, 17.24], [-7.62, 7.62, 18.46], [-5.11, 6.64, 18.61], [-2.76, 9.82, 19.44], [-5.27, 8.84, 19.59], [-4.14, 11.19, 20.81], [-6.64, 7.46, 20.96], [-4.29, 13.69, 21.79], [-1.79, 9.97, 21.94], [-7.62, 7.62, 23.16], [-5.11, 6.64, 23.31], [-2.76, 9.8, 24.14], [-5.26, 8.85, 24.26], [-4.15, 11.2, 25.48], [-6.62, 7.46, 25.6], [-8.96, 8.99, 26.48], [-1.83, 9.95, 26.52], [-7.52, 7.54, 27.84], [-5.16, 6.55, 28.12], [-2.97, 9.98, 28.6], [-5.23, 9.14, 28.99], [0.49, 2.01, 6.96], [-6.52, 12.2, 6.99], [0.42, 4.34, 7.69], [-6.55, 9.88, 7.84], [1.84, 2.91, 9.18], [-5.13, 11.34, 9.18], [-7.45, 9.84, 10.06], [-5.25, 13.55, 10.2], [0.55, 1.79, 11.42], [-6.64, 12.17, 11.57], [0.41, 4.29, 12.39], [-6.49, 9.97, 12.54], [1.79, 2.92, 13.76], [-5.11, 11.34, 13.91], [-7.46, 9.82, 14.74], [4.14, 4.14, 14.89], [0.56, 1.79, 16.11], [2.76, 2.76, 16.26], [0.41, 4.29, 17.09], [-6.49, 9.97, 17.24], [1.79, 2.92, 18.46], [-5.11, 11.34, 18.61], [-7.46, 9.82, 19.44], [4.14, 4.14, 19.59], [0.56, 1.79, 20.81], [2.76, 2.76, 20.96], [0.41, 4.29, 21.79], [-6.49, 9.97, 21.94], [1.79, 2.92, 23.16], [-5.11, 11.34, 23.31], [-7.48, 9.83, 24.14], [4.13, 4.14, 24.29], [0.55, 1.81, 25.51], [2.72, 2.82, 25.68], [0.33, 4.26, 26.56], [-6.52, 9.98, 26.53], [1.8, 2.85, 27.91], [-5.05, 11.32, 27.87], [-7.7, 9.92, 28.6], [-5.18, 13.52, 29.01], [0.49, 6.71, 6.96], [-1.82, 2.8, 6.99], [-4.28, 4.34, 7.69], [2.85, 5.18, 7.84], [-2.86, 2.91, 9.18], [-0.42, 1.94, 9.18], [1.95, 5.13, 10.06], [-0.55, 4.15, 10.2], [0.55, 6.49, 11.42], [-1.93, 2.77, 11.57], [-4.29, 4.29, 12.39], [2.92, 5.27, 12.54], [1.79, 7.62, 13.76], [-0.41, 1.94, 13.91], [1.94, 5.11, 14.74], [-0.56, 4.14, 14.89], [0.56, 6.49, 16.11], [-1.94, 2.76, 16.26], [-4.29, 4.29, 17.09], [2.92, 5.27, 17.24], [1.79, 7.62, 18.46], [-0.41, 1.94, 18.61], [1.94, 5.11, 19.44], [-0.56, 4.14, 19.59], [0.56, 6.49, 20.81], [-1.94, 2.76, 20.96], [-4.29, 4.29, 21.79], [2.92, 5.27, 21.94], [1.79, 7.62, 23.16], [-0.41, 1.94, 23.31], [1.93, 5.12, 24.15], [-0.56, 4.13, 24.28], [0.57, 6.46, 25.52], [-1.94, 2.78, 25.71], [0.4, 8.98, 26.54], [2.96, 5.28, 26.66], [1.77, 7.52, 27.9], [-0.51, 1.95, 28.34], [1.69, 5.17, 28.66], [-0.62, 4.32, 28.87], [-1.22, 4.04, 49.93], [-3.85, 4.55, 50.69], [-0.09, 8.3, 48.37], [0.39, 5.65, 48.33], [-0.91, 4.35, 46.13], [-3.73, 4.67, 46.13], [-0.13, 8.27, 43.94], [0.35, 5.62, 43.94], [-0.91, 4.35, 41.75], [-3.73, 4.67, 41.75], [-0.13, 8.27, 39.56], [0.35, 5.62, 39.56], [-0.91, 4.35, 37.38], [-3.73, 4.67, 37.38], [-0.17, 8.29, 35.22], [0.41, 5.68, 35.3], [-0.98, 4.29, 33.33], [-3.72, 4.59, 33.04], [0.36, 7.92, 30.81], [0.43, 5.28, 31.13], [-4.36, 7.17, 49.93], [-6.98, 7.68, 50.69], [-3.22, 11.43, 48.37], [-2.74, 8.78, 48.33], [-4.05, 7.49, 46.13], [-6.86, 7.81, 46.13], [-3.26, 11.41, 43.94], [-2.78, 8.75, 43.94], [-4.05, 7.49, 41.75], [-6.86, 7.81, 41.75], [-3.26, 11.41, 39.56], [-2.78, 8.75, 39.56], [-4.05, 7.49, 37.38], [-6.86, 7.81, 37.38], [-3.24, 11.44, 35.11], [-2.82, 8.75, 35.12], [-4.06, 7.37, 32.95], [-6.87, 7.82, 32.82], [-7.68, 8.01, 30.27], [-2.91, 8.24, 30.46], [-7.49, 10.31, 49.93], [-0.71, 1.41, 50.69], [3.05, 5.16, 48.37], [-5.88, 11.92, 48.33], [-7.18, 10.62, 46.13], [-0.59, 1.54, 46.13], [3.01, 5.14, 43.94], [-5.91, 11.89, 43.94], [-7.18, 10.62, 41.75], [-0.59, 1.54, 41.75], [3.01, 5.14, 39.56], [-5.91, 11.89, 39.56], [-7.18, 10.62, 37.38], [-0.59, 1.54, 37.38], [3.02, 5.1, 35.24], [-5.89, 11.88, 35.17], [-7.16, 10.65, 32.98], [-0.55, 1.55, 33.14], [3.19, 5.35, 30.87], [-6.22, 11.4, 30.35]], "largest_force_eV_per_A": 0.05}, "notes_on_the_results": {"warnings": ["Alone, the slab of RuSi has states deep in its gap, as a face that isn't fully reconstructed does. Its bare levels, the dipole and the work may therefore be far from a real surface's, and so may the line-up where the crystals hardly bond.", "r²SCAN inverts InGaSb₂'s bands, at least with spin–orbit coupling, so its shifts are those of its p and s levels at Γ, which were told apart once beforehand. Its edges are less sure for that.", "In r²SCAN's narrower gaps the two crystals' bands overlap, so charge that passes between them may make the offsets too small.", "The joined cell has rearranged, moving an atom of Ga in InGaSb₂ by 1.4 Å, and another search could end elsewhere."]}, "run_times": ["structure search with the learned potential PET-MAD and D3 (220 atoms): 759 s on 16 vCPUs (AMD EPYC).", "r²SCAN+rVV10 potentials and edges of a bulk crystal in our DFT code, 2 runs (4 to 8 atoms): 4 to 6 s each on 16 vCPUs (AMD EPYC).", "HSE06 band edges of a bulk crystal in our DFT code, 2 runs (4 to 8 atoms): 6 to 9 s each on 16 vCPUs (AMD EPYC).", "r²SCAN+rVV10 relaxation of a slab in our DFT code, 5 runs (60 to 220 atoms): 66 to 1,931 s each on 16 vCPUs (AMD EPYC, Intel Xeon).", "r²SCAN+rVV10 single point of a slab in our DFT code, 5 runs (60 to 220 atoms): 42 to 662 s each on 16 vCPUs (AMD EPYC, Intel Xeon)."]}